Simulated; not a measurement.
{"formula": "BaIn2Si3O10", "space_group": "P2_1/m", "property": "effective masses", "method": {"name": "r²SCAN without spin–orbit coupling or phonons, as the bare bands' conductivity masses, averaged over each edge's carriers at 300 K", "program": "The DFT code and BoltzTraP2 26.3.1", "known_error": "We have no test on bands as narrow as its holes', whose masses depend strongly on the functional, and whose real carriers often hop as small polarons, while in our tests the electrons' masses of 12 semiconductors were 8% off HSE06's."}, "notes": ["A carrier's mass is the harmonic mean over directions.", "The distance to the next band is the least at one k-point, among the states within 0.1 eV of the edge.", "Coordinates of k are in the reciprocal axes of the conventional cell.", "The remaining notes are on the crystal's structure and ground state.", "The gap in r²SCAN is typically 20 to 30% too narrow, by our tests."], "structure": {"cell": {"a": 5.34, "b": 11.995, "c": 6.651, "beta": 106.5}, "sites": [["Ba", "2e", 0.2442, 0.25, 0.4781], ["In", "4f", 0.1569, 0.6, 0.1785], ["Si", "2e", 0.423, 0.25, 0.0115], ["Si", "4f", 0.3005, 0.5569, 0.709], ["O", "2e", 0.122, 0.25, 0.8686], ["O", "2e", 0.6387, 0.25, 0.8828], ["O", "4f", 0.0952, 0.5475, 0.8535], ["O", "4f", 0.1493, 0.6177, 0.4921], ["O", "4f", 0.4399, 0.0592, 0.6918], ["O", "4f", 0.4612, 0.1419, 0.1651]], "relaxed_in": "r²SCAN", "starting_structure": "a guess, made by putting other elements into another crystal's structure, and relaxing or resizing it with learned potentials"}, "values": {"electron_mass_mₑ": 0.44, "electron_masses_by_direction_mₑ": {"at 5° from c": 0.41, "across that direction": 0.46}, "electron_density_of_states_mass_mₑ": 0.43, "effective_density_of_conduction_states_at_300_K_per_cm3": 7.1e+18, "conduction_bottom_at": "Γ", "distance_to_the_next_conduction_band_eV": 1.09, "hole_mass_mₑ": 6.0, "hole_masses_by_direction_mₑ": {"along b": 2.8, "at 7° from the normal to the ab plane": 11, "at 7° from a": 18}, "hole_density_of_states_mass_mₑ": 7.8, "effective_density_of_valence_states_at_300_K_per_cm3": 5.5e+20, "valence_top_at": "zone-boundary point k = (0, 0, 0.5)", "distance_to_the_next_valence_band_eV": 0.0}, "ground_state": {"method": "r²SCAN", "program": "dft", "energy_above_hull_meV_per_atom": 0, "magnetic_order": "none"}, "run_times": {"this_property": ["r²SCAN single point with band energies, 6 runs (32 atoms, 24 k-points): from 15 s (bands at 47 k-points) to 38 s (bands at 259 k-points) on 16 vCPUs (AMD EPYC), summing to 3.0 min.", "r²SCAN single point with band energies (32 atoms, 24 k-points, bands at 1 k-point): 21 s on 4 vCPUs (AMD EPYC).", "BoltzTraP2, band interpolation and Boltzmann transport (32 atoms, 9 bands, 596 irreducible k-points): 24 s on 4 vCPUs (AMD EPYC).", "Together these used 50 vCPU-minutes."]}}